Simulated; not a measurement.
{"material": "F-43m LiZnN(110) on P2/c InNbO₄(010)", "family": "junctions of semiconductors and insulators", "design": {"substrate": "InNbO4", "film": "LiZnN", "fit": 1}, "method": "One abrupt interface between two stoichiometric slabs in vacuum, at 0 K, with the film strained to the substrate. Indices are on the axes of each space group's standard setting. Each crystal was relaxed beforehand in r²SCAN+rVV10 in VASP. The learned potential PET-MAD ranked its faces and endings, and with D3 chose the arrangement, and but for magnetic metals and some other magnets set the film's thinning and inner displacements and each slab's far face, which DFT holds as they are. r²SCAN+rVV10 in our DFT code (PAW, 480 eV, dipole correction) relaxed up to 6 Å on each side of the interface, and the same atoms of each slab alone, for up to three pairs of endings. The values are those of the pair with the highest work of separation less the cost of its two cuts, which is the potential's less what the bare slabs gain in DFT. Band edges are those of the unstrained bulk crystals in HSE06, plus any spin–orbit shift from r²SCAN in VASP, lined up by the atoms' potentials in each slab's middle, and followed to the interface along any field there.", "check_against_measurements": {"summary": "The valence offsets were compared with published measurements on 103 pairs, whatever face was measured, and the conduction offsets on 40, many of them derived from measured gaps. They were 0.91 and 0.93 eV off (root mean square). Half of the valence offsets were within 0.38 eV, but 19 missed by over 1 eV, and the worst by 3.9 eV. Sorted afterwards, those with a face that is said to be made neutral by a partly filled plane, or with a warning of a field, did no better than predicting no change, and those with a gap of over 6 eV were about 1.2 eV off. The work and the dipole are unchecked. About a fifth of the library was added after this comparison: most of its magnets, ordered alloys and semimetals, every crystal of over 24 atoms, and those with Pr, Nd or a noble gas.", "properties": {"valence offset": {"bar": "missed, with a mean error in a change of 0.92 eV, against a bar of 0.35 and 1.76 for predicting no change", "least_change_taken_as_resolved": "0.95 eV"}, "conduction offset": {"bar": "missed, with a mean error in a change of 0.70 eV, against a bar of 0.35 and 1.42 for predicting no change", "least_change_taken_as_resolved": "0.95 eV"}}}, "known_limit": "Our DFT code often warns that a k-mesh, which is shifted off Γ, lacks the crystal's symmetry. For 107 bulk crystals with that warning, the HSE06 gaps were within 0.1 eV of VASP's. Its effect on the slabs is untested.", "warnings": ["Nothing tests how far the two crystals would react in time, or whether this interface could be grown. Other faces, endings or oxygen contents can give very different values."], "substrate": {"formula": "InNbO4", "space_group": "P2/c", "lattice_lengths_A": [4.849, 5.783, 5.146], "face": "(010)", "cells_in_the_ending": 1, "outer_planes_before_relaxing": "O₂, In at 0.4 Å, Nb at 1.2 Å, O₂ at 1.6 Å", "on_the_relaxed_bare_face": "each element's outermost atom lies at a depth of 0.0 Å for O, 0.6 Å for In and 1.1 Å for Nb", "hse06_gap_eV": 4.87, "r2scan_rvv10_gap_without_spin_orbit_coupling_eV": 3.82, "spin_orbit_coupling_included": true, "bare_ionisation_energy_eV": 8.0, "bare_electron_affinity_eV": 3.14}, "film": {"formula": "LiZnN", "space_group": "F-43m", "lattice_lengths_A": [4.86, 4.86, 4.86], "face": "(110)", "cells_in_the_ending": 1, "outer_planes_before_relaxing": "LiZnN, LiZnN at 1.7 Å", "on_the_relaxed_bare_face": "each element's outermost atom lies at a depth of 0.0 Å for Li, 0.4 Å for N and 0.6 Å for Zn", "note": "The lattice lengths are the unstrained crystal's, and the bare levels the strained film's.", "hse06_gap_eV": 1.9, "r2scan_rvv10_gap_without_spin_orbit_coupling_eV": 1.03, "spin_orbit_coupling_included": true, "bare_ionisation_energy_eV": 4.46, "bare_electron_affinity_eV": 2.56}, "fit": "3 cells of LiZnN(110) on 2 of InNbO₄(010), with [001] along [100], in 49.9 Å² and 213 atoms; the film is strained by +0.7% and −1.1% in the plane and +0.3% along its normal", "values": {"valence_offset_eV": 2.71, "conduction_offset_eV": -0.26, "work_of_separation_J_per_m2": 1.43, "shortest_distance_across_A": 1.89, "interface_dipole_eV": -0.83, "alignment": "straddling (type I), with the lower conduction edge in LiZnN and the higher valence edge in LiZnN"}, "standard_errors": {}, "definitions": {"valence_offset_eV": "The film's valence edge less the substrate's.", "conduction_offset_eV": "The film's conduction edge less the substrate's.", "work_of_separation_J_per_m2": "The energy to part the interface into two relaxed slabs, with the film still strained.", "shortest_distance_across_A": "The shortest distance between an atom of the substrate and one of the film.", "interface_dipole_eV": "How far joining raises the film's levels against the substrate's, from where a common vacuum level puts them."}, "search": ["the learned potential PET-MAD, with D3's dispersion, relaxed 32 placings, and has a work of separation of 1.48 J/m² for this one", "InNbO₄ ends, before relaxing and in one cell of its face, in O₂, In at 0.4 Å, Nb at 1.2 Å, O₂ at 1.6 Å", "LiZnN ends, before relaxing and in one cell of its face, in LiZnN, LiZnN at 1.7 Å"], "other_endings": [], "bonding": "shortest distance across 1.89 Å (Li–O, the film's atom first); contacts within 1.17 times their covalent radii and 0.7 Å of both atoms' shortest: Li–O 8.0 per nm² at 1.89–2.12 Å, Zn–O 4.0 per nm² at 2.12–2.15 Å, N–In 4.0 per nm² at 2.19–2.28 Å, Zn–In 2.0 per nm² at 2.91 Å", "structure": {"cell_A": [[4.849, 0.0, 0.0], [0.184, 10.291, 0.0], [0.0, 0.0, 60.48]], "symbols": "O O In Nb O O O O Nb In O O O O In Nb O O O O Nb In O O O O In Nb O O O O Nb In O O O O In Nb O O O O Nb In O O O O In Nb O O O O Nb In O O O O In Nb O O O O Nb In O O O O In Nb O O O O Nb In O O O O In Nb O O O O Nb In O O Li Zn N Li Zn N Li Zn N Li Zn N Li Zn N Li Zn N Li Zn N Li Zn N Li Zn N Li Zn N Li Zn N Li Zn N Li Zn N Li Zn N Li Zn N Li Zn N Li Zn N Li Zn N Li Zn N Li Zn N Li Zn N Li Zn N Li Zn N Li Zn N Li Zn N Li Zn N Li Zn N Li Zn N Li Zn N Li Zn N Li Zn N Li Zn N Li Zn N Li Zn N Li Zn N Li Zn N Li Zn N Li Zn N Li Zn N", "substrate_atoms": 96, "positions_from_the_learned_potential_A": [[1.3, 2.28, 7.92], [3.59, 0.3, 7.92], [4.91, 3.87, 8.5], [2.44, 1.29, 9.01], [1.45, 4.9, 9.57], [3.53, 2.83, 9.57], [3.49, 0.29, 10.71], [1.41, 2.29, 10.71], [2.49, 3.86, 11.2], [0.02, 1.29, 11.95], [3.74, 3.07, 12.36], [1.25, 4.65, 12.36], [1.2, 2.07, 13.7], [3.69, 0.51, 13.7], [4.92, 3.86, 14.07], [2.45, 1.29, 14.88], [1.47, 4.83, 15.32], [3.52, 2.89, 15.32], [3.48, 0.31, 16.5], [1.42, 2.26, 16.5], [2.49, 3.86, 16.94], [4.87, 1.29, 17.75], [3.74, 3.08, 18.12], [1.25, 4.64, 18.12], [1.2, 2.07, 19.48], [3.69, 0.51, 19.48], [4.92, 3.86, 19.85], [2.45, 1.29, 20.66], [1.47, 4.83, 21.1], [3.52, 2.89, 21.1], [3.48, 0.31, 22.28], [1.42, 2.26, 22.28], [2.49, 3.86, 22.72], [4.87, 1.29, 23.53], [3.74, 3.08, 23.9], [1.25, 4.64, 23.9], [1.21, 2.09, 25.27], [3.69, 0.54, 25.31], [4.92, 3.86, 25.61], [2.44, 1.34, 26.46], [1.54, 4.77, 26.85], [3.54, 2.91, 26.93], [3.46, 0.35, 28.11], [1.34, 2.26, 28.13], [2.55, 3.88, 28.54], [0.07, 1.14, 29.38], [3.34, 2.81, 29.91], [1.47, 4.91, 29.62], [1.39, 7.43, 7.92], [3.68, 5.45, 7.92], [5.01, 9.01, 8.5], [2.53, 6.44, 9.01], [1.54, 10.04, 9.57], [3.62, 7.97, 9.57], [3.58, 5.43, 10.71], [1.5, 7.44, 10.71], [2.59, 9.01, 11.2], [0.12, 6.43, 11.95], [3.83, 8.22, 12.36], [1.34, 9.79, 12.36], [1.3, 7.21, 13.7], [3.78, 5.65, 13.7], [5.01, 9.0, 14.07], [2.54, 6.43, 14.88], [1.56, 9.98, 15.32], [3.61, 8.03, 15.32], [3.57, 5.46, 16.5], [1.51, 7.4, 16.5], [2.59, 9.0, 16.94], [4.96, 6.43, 17.75], [3.83, 8.23, 18.12], [1.34, 9.78, 18.12], [1.3, 7.21, 19.48], [3.78, 5.65, 19.48], [5.01, 9.0, 19.85], [2.54, 6.43, 20.66], [1.56, 9.98, 21.1], [3.61, 8.03, 21.1], [3.57, 5.46, 22.28], [1.51, 7.4, 22.28], [2.59, 9.0, 22.72], [4.96, 6.43, 23.53], [3.83, 8.23, 23.9], [1.34, 9.78, 23.9], [1.33, 7.2, 25.25], [3.83, 5.65, 25.28], [5.01, 9.0, 25.57], [2.51, 6.38, 26.43], [1.57, 9.99, 26.79], [3.67, 8.01, 26.87], [3.7, 5.44, 28.15], [1.51, 7.33, 27.97], [2.59, 9.0, 28.32], [0.13, 6.64, 29.37], [3.52, 8.23, 29.81], [1.23, 9.52, 29.45], [1.61, 5.71, 52.56], [4.19, 2.28, 52.04], [0.34, 3.98, 52.2], [3.96, 4.0, 50.45], [1.56, 3.99, 50.6], [2.75, 2.28, 50.57], [1.56, 2.28, 48.84], [4.05, 5.71, 48.8], [0.37, 3.99, 48.8], [4.01, 3.99, 47.11], [1.58, 3.99, 47.11], [2.82, 5.71, 47.11], [1.55, 2.28, 45.38], [3.97, 2.28, 45.38], [0.37, 3.99, 45.38], [4.01, 3.99, 43.66], [1.58, 3.99, 43.66], [2.76, 2.28, 43.66], [1.61, 5.71, 41.94], [3.97, 2.28, 41.94], [0.37, 3.99, 41.94], [4.01, 3.99, 40.21], [1.58, 3.99, 40.21], [2.76, 2.28, 40.21], [1.55, 2.28, 38.49], [4.04, 5.71, 38.49], [0.37, 3.99, 38.49], [4.01, 3.99, 36.77], [1.58, 3.99, 36.77], [2.82, 5.71, 36.77], [1.55, 2.14, 34.99], [3.99, 2.22, 35.1], [0.37, 3.99, 35.16], [4.01, 3.97, 33.57], [1.61, 3.96, 33.48], [2.77, 2.26, 33.36], [1.72, 2.82, 31.19], [4.12, 2.46, 31.85], [0.38, 4.02, 31.98], [1.67, 9.14, 52.56], [4.25, 5.71, 52.04], [0.4, 7.41, 52.2], [4.02, 7.43, 50.45], [1.62, 7.42, 50.6], [2.82, 5.71, 50.57], [1.62, 5.71, 48.84], [4.11, 9.14, 48.8], [0.43, 7.42, 48.8], [4.07, 7.42, 47.11], [1.64, 7.43, 47.11], [2.89, 9.14, 47.11], [1.61, 5.71, 45.38], [4.04, 5.71, 45.38], [0.43, 7.42, 45.38], [4.07, 7.42, 43.66], [1.64, 7.43, 43.66], [2.82, 5.71, 43.66], [1.67, 9.14, 41.94], [4.04, 5.71, 41.94], [0.43, 7.42, 41.94], [4.07, 7.42, 40.21], [1.64, 7.43, 40.21], [2.82, 5.71, 40.21], [1.61, 5.71, 38.49], [4.1, 9.14, 38.49], [0.43, 7.42, 38.49], [4.07, 7.42, 36.77], [1.64, 7.43, 36.77], [2.89, 9.14, 36.77], [1.65, 5.75, 35.06], [4.09, 5.75, 35.09], [0.46, 7.45, 35.03], [4.11, 7.53, 33.38], [1.72, 7.41, 33.23], [2.86, 5.72, 33.4], [1.69, 5.43, 31.42], [4.29, 5.66, 32.04], [0.51, 7.27, 31.56], [1.55, 2.28, 52.56], [4.31, 9.14, 52.04], [0.28, 0.55, 52.2], [3.89, 0.57, 50.45], [1.5, 0.56, 50.6], [2.88, 9.14, 50.57], [1.68, 9.14, 48.84], [3.99, 2.28, 48.8], [0.31, 0.56, 48.8], [3.94, 0.56, 47.11], [1.52, 0.56, 47.11], [2.76, 2.28, 47.11], [1.67, 9.14, 45.38], [4.1, 9.14, 45.38], [0.31, 0.56, 45.38], [3.94, 0.56, 43.66], [1.52, 0.56, 43.66], [2.89, 9.14, 43.66], [1.55, 2.28, 41.94], [4.1, 9.14, 41.94], [0.31, 0.56, 41.94], [3.94, 0.56, 40.21], [1.52, 0.56, 40.21], [2.89, 9.14, 40.21], [1.67, 9.14, 38.49], [3.97, 2.28, 38.49], [0.31, 0.56, 38.49], [3.94, 0.56, 36.77], [1.52, 0.56, 36.77], [2.76, 2.28, 36.77], [1.69, 9.22, 34.92], [4.12, 9.17, 35.06], [0.3, 0.54, 35.07], [4.01, 0.55, 33.33], [1.66, 0.57, 32.88], [2.95, 9.13, 33.17], [1.97, 8.58, 30.96], [4.43, 9.11, 31.53], [0.16, 0.71, 31.53]], "relaxed_positions_A": [[1.3, 2.28, 7.92], [3.59, 0.3, 7.92], [4.91, 3.87, 8.5], [2.44, 1.29, 9.01], [1.45, 4.9, 9.57], [3.53, 2.83, 9.57], [3.49, 0.29, 10.71], [1.41, 2.29, 10.71], [2.49, 3.86, 11.2], [0.02, 1.29, 11.95], [3.74, 3.07, 12.36], [1.25, 4.65, 12.36], [1.2, 2.07, 13.7], [3.69, 0.51, 13.7], [4.92, 3.86, 14.07], [2.45, 1.29, 14.88], [1.47, 4.83, 15.32], [3.52, 2.89, 15.32], [3.48, 0.31, 16.5], [1.42, 2.26, 16.5], [2.49, 3.86, 16.94], [4.87, 1.29, 17.75], [3.74, 3.08, 18.12], [1.25, 4.64, 18.12], [1.2, 2.07, 19.48], [3.69, 0.51, 19.48], [4.92, 3.86, 19.85], [2.45, 1.29, 20.66], [1.47, 4.83, 21.1], [3.52, 2.89, 21.1], [3.48, 0.31, 22.28], [1.42, 2.26, 22.28], [2.49, 3.86, 22.72], [4.87, 1.29, 23.53], [3.74, 3.08, 23.9], [1.25, 4.64, 23.9], [1.21, 2.1, 25.25], [3.69, 0.54, 25.29], [4.91, 3.86, 25.65], [2.44, 1.34, 26.46], [1.54, 4.78, 26.84], [3.53, 2.91, 26.93], [3.44, 0.35, 28.1], [1.33, 2.27, 28.11], [2.53, 3.88, 28.56], [0.05, 1.15, 29.4], [3.31, 2.81, 29.92], [1.45, 4.94, 29.59], [1.39, 7.43, 7.92], [3.68, 5.45, 7.92], [5.01, 9.01, 8.5], [2.53, 6.44, 9.01], [1.54, 10.04, 9.57], [3.62, 7.97, 9.57], [3.58, 5.43, 10.71], [1.5, 7.44, 10.71], [2.59, 9.01, 11.2], [0.12, 6.43, 11.95], [3.83, 8.22, 12.36], [1.34, 9.79, 12.36], [1.3, 7.21, 13.7], [3.78, 5.65, 13.7], [5.01, 9.0, 14.07], [2.54, 6.43, 14.88], [1.56, 9.98, 15.32], [3.61, 8.03, 15.32], [3.57, 5.46, 16.5], [1.51, 7.4, 16.5], [2.59, 9.0, 16.94], [4.96, 6.43, 17.75], [3.83, 8.23, 18.12], [1.34, 9.78, 18.12], [1.3, 7.21, 19.48], [3.78, 5.65, 19.48], [5.01, 9.0, 19.85], [2.54, 6.43, 20.66], [1.56, 9.98, 21.1], [3.61, 8.03, 21.1], [3.57, 5.46, 22.28], [1.51, 7.4, 22.28], [2.59, 9.0, 22.72], [4.96, 6.43, 23.53], [3.83, 8.23, 23.9], [1.34, 9.78, 23.9], [1.34, 7.21, 25.23], [3.82, 5.65, 25.27], [5.0, 9.0, 25.6], [2.52, 6.38, 26.44], [1.56, 10.0, 26.79], [3.66, 8.0, 26.89], [3.69, 5.44, 28.14], [1.49, 7.34, 27.96], [2.57, 9.01, 28.33], [0.11, 6.67, 29.39], [3.49, 8.27, 29.83], [1.2, 9.53, 29.44], [1.64, 5.71, 52.58], [4.22, 2.28, 52.05], [0.37, 3.99, 52.22], [3.98, 4.0, 50.47], [1.58, 4.0, 50.62], [2.78, 2.28, 50.59], [1.58, 2.28, 48.86], [4.08, 5.72, 48.81], [0.4, 3.99, 48.82], [4.03, 4.0, 47.13], [1.61, 4.0, 47.13], [2.85, 5.71, 47.12], [1.58, 2.28, 45.4], [4.0, 2.28, 45.4], [0.39, 3.99, 45.4], [4.03, 4.0, 43.68], [1.61, 4.0, 43.68], [2.79, 2.28, 43.68], [1.64, 5.71, 41.96], [4.0, 2.28, 41.96], [0.39, 3.99, 41.96], [4.03, 4.0, 40.23], [1.61, 4.0, 40.23], [2.79, 2.28, 40.23], [1.58, 2.28, 38.51], [4.06, 5.71, 38.51], [0.39, 3.99, 38.51], [4.03, 4.0, 36.79], [1.61, 4.0, 36.79], [2.85, 5.71, 36.79], [1.57, 2.17, 35.02], [4.01, 2.23, 35.11], [0.38, 3.99, 35.16], [4.0, 3.98, 33.58], [1.61, 3.98, 33.49], [2.76, 2.27, 33.37], [1.71, 2.71, 31.31], [4.12, 2.46, 31.88], [0.4, 4.02, 31.97], [1.7, 9.14, 52.58], [4.28, 5.71, 52.05], [0.43, 7.42, 52.22], [4.04, 7.43, 50.47], [1.65, 7.43, 50.62], [2.84, 5.71, 50.59], [1.64, 5.71, 48.86], [4.14, 9.15, 48.81], [0.46, 7.42, 48.82], [4.09, 7.43, 47.13], [1.67, 7.43, 47.13], [2.91, 9.14, 47.12], [1.64, 5.71, 45.4], [4.06, 5.71, 45.4], [0.46, 7.43, 45.4], [4.09, 7.43, 43.68], [1.67, 7.43, 43.68], [2.85, 5.71, 43.68], [1.7, 9.14, 41.96], [4.06, 5.71, 41.96], [0.46, 7.43, 41.96], [4.09, 7.43, 40.23], [1.67, 7.43, 40.23], [2.85, 5.71, 40.23], [1.64, 5.71, 38.51], [4.12, 9.14, 38.51], [0.46, 7.43, 38.51], [4.09, 7.43, 36.79], [1.67, 7.43, 36.79], [2.91, 9.14, 36.79], [1.67, 5.76, 35.08], [4.11, 5.75, 35.12], [0.48, 7.45, 35.03], [4.09, 7.52, 33.39], [1.72, 7.4, 33.24], [2.87, 5.72, 33.41], [1.7, 5.41, 31.41], [4.28, 5.66, 32.03], [0.51, 7.28, 31.55], [1.58, 2.28, 52.58], [4.34, 9.14, 52.05], [0.3, 0.56, 52.22], [3.92, 0.57, 50.47], [1.52, 0.57, 50.62], [2.9, 9.14, 50.59], [1.7, 9.14, 48.86], [4.02, 2.29, 48.81], [0.33, 0.56, 48.82], [3.97, 0.57, 47.13], [1.54, 0.57, 47.13], [2.79, 2.28, 47.12], [1.7, 9.14, 45.4], [4.12, 9.14, 45.4], [0.33, 0.56, 45.4], [3.97, 0.57, 43.68], [1.54, 0.57, 43.68], [2.91, 9.14, 43.68], [1.58, 2.28, 41.96], [4.12, 9.14, 41.96], [0.33, 0.56, 41.96], [3.97, 0.57, 40.23], [1.54, 0.57, 40.23], [2.91, 9.14, 40.23], [1.7, 9.14, 38.51], [4.0, 2.28, 38.51], [0.33, 0.56, 38.51], [3.97, 0.57, 36.79], [1.54, 0.57, 36.79], [2.79, 2.28, 36.79], [1.73, 9.2, 34.94], [4.16, 9.17, 35.1], [0.33, 0.54, 35.03], [3.96, 0.55, 33.33], [1.6, 0.57, 32.99], [2.93, 9.13, 33.16], [1.93, 8.65, 31.02], [4.39, 9.12, 31.56], [0.16, 0.71, 31.54]], "largest_force_eV_per_A": 0.072}, "run_times": ["structure search with the learned potential PET-MAD and D3 (213 atoms): 507 s on 16 vCPUs (AMD EPYC).", "r²SCAN+rVV10 potentials and edges of a bulk crystal in our DFT code, 2 runs (3 to 12 atoms): 3 to 7 s each on 16 vCPUs (AMD EPYC).", "HSE06 band edges of a bulk crystal in our DFT code, 2 runs (3 to 12 atoms): 5 to 10 s each on 16 vCPUs (AMD EPYC).", "r²SCAN+rVV10 relaxation of a slab in our DFT code, 3 runs (96 to 213 atoms): 126 to 1,897 s each on 16 vCPUs (Intel Xeon).", "r²SCAN+rVV10 single point of a slab in our DFT code, 3 runs (96 to 213 atoms): 78 to 262 s each on 16 vCPUs (Intel Xeon)."]}